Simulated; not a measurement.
{"material": "Pnnm RuSb₂(010) on Fddd BaAu₂P₄(011)", "family": "junctions of semiconductors and insulators", "design": {"substrate": "BaAu2P4", "film": "RuSb2", "fit": 1}, "method": "One abrupt interface between two stoichiometric slabs in vacuum, at 0 K, with the film strained to the substrate. Indices are on the axes of each space group's standard setting. Each crystal was relaxed beforehand in r²SCAN+rVV10 in VASP. The learned potential PET-MAD ranked its faces and endings, and with D3 chose the arrangement, and but for magnetic metals and some other magnets set the film's thinning and inner displacements and each slab's far face, which DFT holds as they are. r²SCAN+rVV10 in our DFT code (PAW, 480 eV, dipole correction) relaxed up to 6 Å on each side of the interface, and the same atoms of each slab alone, for up to three pairs of endings. The values are those of the pair with the highest work of separation less the cost of its two cuts, which is the potential's less what the bare slabs gain in DFT. Band edges are those of the unstrained bulk crystals in HSE06, plus any spin–orbit shift from r²SCAN in VASP, lined up by the atoms' potentials in each slab's middle, and followed to the interface along any field there.", "check_against_measurements": {"summary": "The valence offsets were compared with published measurements on 103 pairs, whatever face was measured, and the conduction offsets on 40, many of them derived from measured gaps. They were 0.91 and 0.93 eV off (root mean square). Half of the valence offsets were within 0.38 eV, but 19 missed by over 1 eV, and the worst by 3.9 eV. Sorted afterwards, those with a face that is said to be made neutral by a partly filled plane, or with a warning of a field, did no better than predicting no change, and those with a gap of over 6 eV were about 1.2 eV off. The work and the dipole are unchecked. About a fifth of the library was added after this comparison: most of its magnets, ordered alloys and semimetals, every crystal of over 24 atoms, and those with Pr, Nd or a noble gas.", "properties": {"valence offset": {"bar": "missed, with a mean error in a change of 0.92 eV, against a bar of 0.35 and 1.76 for predicting no change", "least_change_taken_as_resolved": "0.95 eV"}, "conduction offset": {"bar": "missed, with a mean error in a change of 0.70 eV, against a bar of 0.35 and 1.42 for predicting no change", "least_change_taken_as_resolved": "0.95 eV"}}}, "known_limit": "Our DFT code often warns that a k-mesh, which is shifted off Γ, lacks the crystal's symmetry. For 107 bulk crystals with that warning, the HSE06 gaps were within 0.1 eV of VASP's. Its effect on the slabs is untested.", "warnings": ["Nothing tests how far the two crystals would react in time, or whether this interface could be grown. Other faces, endings or oxygen contents can give very different values."], "caution": "Some of these results are doubtful; see the notes after them.", "substrate": {"formula": "BaAu2P4", "space_group": "Fddd", "lattice_lengths_A": [6.518, 8.895, 21.862], "face": "(011)", "cells_in_the_ending": 1, "outer_planes_before_relaxing": "Au₂P₂, P₂ at 1.3 Å, Ba₂ at 1.6 Å, P₂ at 1.9 Å", "on_the_relaxed_bare_face": "each element's outermost atom lies at a depth of 0.0 Å for P, 0.3 Å for Au and 1.6 Å for Ba", "hse06_gap_eV": 0.77, "r2scan_rvv10_gap_without_spin_orbit_coupling_eV": 0.48, "spin_orbit_coupling_included": true, "bare_ionisation_energy_eV": 5.07, "bare_electron_affinity_eV": 4.3}, "film": {"formula": "RuSb2", "space_group": "Pnnm", "lattice_lengths_A": [5.96, 6.696, 3.201], "face": "(010)", "cells_in_the_ending": 1, "outer_planes_before_relaxing": "Sb, Ru at 0.9 Å, Sb at 1.9 Å", "on_the_relaxed_bare_face": "each element's outermost atom lies at a depth of 0.0 Å for Sb and 1.1 Å for Ru", "note": "The lattice lengths are the unstrained crystal's, and the bare levels the strained film's.", "hse06_gap_eV": 0.52, "r2scan_rvv10_gap_without_spin_orbit_coupling_eV": 0.17, "spin_orbit_coupling_included": true, "bare_ionisation_energy_eV": 5.37, "bare_electron_affinity_eV": 4.85}, "fit": "4 cells of RuSb₂(010) on 1 of BaAu₂P₄(011), with [001] along [100], in 76.9 Å² and 168 atoms; the film is strained by +1.8% and −1.0% in the plane and +0.3% along its normal", "values": {"valence_offset_eV": -0.12, "conduction_offset_eV": -0.37, "work_of_separation_J_per_m2": 1.39, "shortest_distance_across_A": 2.37, "interface_dipole_eV": 0.18, "alignment": "between types I and II, as the two valence edges are nearly level"}, "standard_errors": {"valence_offset_eV": 0.2, "conduction_offset_eV": 0.2, "interface_dipole_eV": 0.2}, "definitions": {"valence_offset_eV": "The film's valence edge less the substrate's.", "conduction_offset_eV": "The film's conduction edge less the substrate's.", "work_of_separation_J_per_m2": "The energy to part the interface into two relaxed slabs, with the film still strained.", "shortest_distance_across_A": "The shortest distance between an atom of the substrate and one of the film.", "interface_dipole_eV": "How far joining raises the film's levels against the substrate's, from where a common vacuum level puts them.", "standard_errors": "Rough allowances for tied endings, a field in a slab, charge in r²SCAN's bands or a semimetal's gap on the k-mesh. They aren't statistical, and leave out the method's own error."}, "search": ["the learned potential PET-MAD, with D3's dispersion, relaxed 32 placings, and has a work of separation of 1.41 J/m² for this one", "BaAu₂P₄ ends, before relaxing and in one cell of its face, in Au₂P₂, P₂ at 1.3 Å, Ba₂ at 1.6 Å, P₂ at 1.9 Å", "RuSb₂ ends, before relaxing and in one cell of its face, in Sb, Ru at 0.9 Å, Sb at 1.9 Å"], "other_endings": [], "bonding": "shortest distance across 2.37 Å (Ru–P, the film's atom first); contacts within 1.17 times their covalent radii and 0.7 Å of both atoms' shortest: Ru–P 2.6 per nm² at 2.37–2.41 Å, Ru–Au 3.9 per nm² at 2.88–3.05 Å, Sb–Au 2.6 per nm² at 2.90–3.08 Å, Sb–Ba 3.9 per nm² at 3.41–3.59 Å", "structure": {"cell_A": [[6.518, 0.0, 0.0], [0.0, 11.801, 0.0], [0.0, 0.0, 60.48]], "symbols": "P P Au Au P P Ba Ba P P Au Au P P P P Au Au P P Ba Ba P P Au Au P P P P Au Au P P Ba Ba P P Au Au P P P P Au Au P P Ba Ba P P Au Au P P P P Au Au P P Ba Ba P P Au Au P P P P Au Au P P Ba Ba P P Au Au P P Sb Ru Sb Sb Ru Sb Sb Ru Sb Sb Ru Sb Sb Ru Sb Sb Ru Sb Sb Ru Sb Sb Ru Sb Sb Ru Sb Sb Ru Sb Sb Ru Sb Sb Ru Sb Sb Ru Sb Sb Ru Sb Sb Ru Sb Sb Ru Sb Sb Ru Sb Sb Ru Sb Sb Ru Sb Sb Ru Sb Sb Ru Sb Sb Ru Sb Sb Ru Sb Sb Ru Sb Sb Ru Sb Sb Ru Sb Sb Ru Sb Sb Ru Sb", "substrate_atoms": 84, "positions_from_the_learned_potential_A": [[2.77, 2.23, 6.58], [5.36, 8.13, 6.61], [3.52, 6.73, 6.89], [4.62, 0.84, 6.89], [0.16, 11.74, 7.69], [1.46, 5.84, 7.7], [5.12, 4.1, 8.12], [3.01, 10.01, 8.11], [1.22, 1.88, 8.07], [0.42, 7.78, 8.07], [5.0, 7.4, 9.39], [3.14, 1.5, 9.4], [6.05, 11.2, 9.72], [2.1, 5.3, 9.72], [5.17, 1.25, 10.59], [2.98, 7.15, 10.59], [0.03, 5.11, 10.89], [1.6, 11.01, 10.89], [3.66, 10.35, 11.93], [4.49, 4.45, 11.93], [1.63, 2.48, 12.23], [0.0, 8.38, 12.23], [4.49, 0.51, 12.53], [3.66, 6.41, 12.53], [1.63, 5.79, 13.58], [0.0, 11.69, 13.58], [2.86, 9.58, 13.82], [5.28, 3.68, 13.82], [2.03, 11.4, 14.76], [6.12, 5.5, 14.76], [3.26, 3.39, 15.0], [4.89, 9.29, 15.0], [0.4, 8.67, 16.05], [1.23, 2.77, 16.05], [4.89, 0.8, 16.35], [3.26, 6.7, 16.35], [1.23, 10.63, 16.65], [0.4, 4.73, 16.65], [4.89, 4.11, 17.69], [3.26, 10.01, 17.69], [6.12, 7.9, 17.94], [2.03, 2.0, 17.94], [5.28, 9.73, 18.88], [2.86, 3.83, 18.88], [6.52, 1.72, 19.12], [1.63, 7.62, 19.12], [3.66, 7.0, 20.16], [4.49, 1.1, 20.16], [1.63, 10.93, 20.47], [0.0, 5.03, 20.47], [4.49, 8.96, 20.77], [3.66, 3.06, 20.77], [1.63, 2.44, 21.81], [0.0, 8.34, 21.81], [2.86, 6.23, 22.06], [5.28, 0.33, 22.06], [2.03, 8.05, 22.99], [6.12, 2.15, 22.99], [3.26, 0.04, 23.24], [4.89, 5.94, 23.24], [0.4, 5.32, 24.28], [1.23, 11.22, 24.28], [4.89, 9.25, 24.59], [3.26, 3.35, 24.59], [1.23, 7.28, 24.89], [0.4, 1.38, 24.89], [4.85, 0.72, 25.92], [3.29, 6.61, 25.91], [6.24, 4.58, 26.23], [1.89, 10.49, 26.24], [5.33, 6.41, 27.1], [2.82, 0.5, 27.12], [6.38, 10.36, 27.47], [1.75, 4.43, 27.46], [3.58, 3.93, 28.86], [4.55, 9.8, 28.86], [1.79, 7.83, 28.44], [6.3, 1.86, 28.56], [4.8, 5.73, 29.12], [3.36, 11.63, 29.13], [1.35, 10.82, 30.11], [0.31, 4.78, 29.96], [2.37, 3.9, 30.71], [5.88, 9.59, 30.62], [1.25, 3.27, 53.9], [6.1, 11.01, 52.71], [1.23, 1.17, 51.89], [6.11, 4.12, 50.37], [1.22, 2.25, 49.44], [6.11, 0.38, 48.48], [1.22, 3.33, 47.03], [6.11, 11.11, 46.08], [1.22, 1.18, 45.13], [6.11, 4.13, 43.68], [1.22, 2.26, 42.73], [6.11, 0.38, 41.77], [1.22, 3.33, 40.32], [6.11, 11.11, 39.37], [1.22, 1.18, 38.41], [6.11, 4.13, 36.96], [1.21, 2.25, 36.03], [6.11, 0.37, 35.02], [1.18, 3.43, 33.73], [6.05, 11.02, 32.52], [1.28, 1.33, 31.84], [1.25, 9.17, 53.9], [6.1, 5.11, 52.71], [1.23, 7.07, 51.89], [6.11, 10.02, 50.37], [1.22, 8.15, 49.44], [6.11, 6.28, 48.48], [1.22, 9.23, 47.03], [6.11, 5.21, 46.08], [1.22, 7.08, 45.13], [6.11, 10.03, 43.68], [1.22, 8.16, 42.73], [6.11, 6.28, 41.77], [1.22, 9.23, 40.32], [6.11, 5.21, 39.37], [1.22, 7.08, 38.41], [6.11, 10.03, 36.96], [1.23, 8.17, 36.01], [6.11, 6.31, 35.07], [1.26, 9.29, 33.61], [6.15, 5.32, 32.72], [1.28, 7.14, 31.76], [4.51, 3.27, 53.9], [2.84, 11.01, 52.71], [4.49, 1.17, 51.89], [2.85, 4.12, 50.37], [4.48, 2.25, 49.44], [2.85, 0.38, 48.48], [4.48, 3.33, 47.03], [2.85, 11.11, 46.08], [4.48, 1.18, 45.13], [2.85, 4.13, 43.68], [4.48, 2.26, 42.73], [2.85, 0.38, 41.77], [4.48, 3.33, 40.32], [2.85, 11.11, 39.37], [4.48, 1.18, 38.41], [2.85, 4.13, 36.96], [4.5, 2.26, 36.0], [2.86, 0.4, 35.07], [4.55, 3.36, 33.58], [2.87, 11.23, 32.72], [4.52, 1.2, 31.63], [4.51, 9.17, 53.9], [2.84, 5.11, 52.71], [4.49, 7.07, 51.89], [2.85, 10.02, 50.37], [4.48, 8.15, 49.44], [2.85, 6.28, 48.48], [4.48, 9.23, 47.03], [2.85, 5.21, 46.08], [4.48, 7.08, 45.13], [2.85, 10.03, 43.68], [4.48, 8.16, 42.73], [2.85, 6.28, 41.77], [4.48, 9.23, 40.32], [2.85, 5.21, 39.37], [4.48, 7.08, 38.41], [2.85, 10.03, 36.96], [4.48, 8.17, 36.01], [2.86, 6.28, 35.07], [4.41, 9.29, 33.63], [2.84, 5.12, 32.65], [4.47, 7.07, 31.74]], "relaxed_positions_A": [[2.77, 2.23, 6.58], [5.36, 8.13, 6.61], [3.52, 6.73, 6.89], [4.62, 0.84, 6.89], [0.16, 11.74, 7.69], [1.46, 5.84, 7.7], [5.12, 4.1, 8.12], [3.01, 10.01, 8.11], [1.22, 1.88, 8.07], [0.42, 7.78, 8.07], [5.0, 7.4, 9.39], [3.14, 1.5, 9.4], [6.05, 11.2, 9.72], [2.1, 5.3, 9.72], [5.17, 1.25, 10.59], [2.98, 7.15, 10.59], [0.03, 5.11, 10.89], [1.6, 11.01, 10.89], [3.66, 10.35, 11.93], [4.49, 4.45, 11.93], [1.63, 2.48, 12.23], [0.0, 8.38, 12.23], [4.49, 0.51, 12.53], [3.66, 6.41, 12.53], [1.63, 5.79, 13.58], [0.0, 11.69, 13.58], [2.86, 9.58, 13.82], [5.28, 3.68, 13.82], [2.03, 11.4, 14.76], [6.12, 5.5, 14.76], [3.26, 3.39, 15.0], [4.89, 9.29, 15.0], [0.4, 8.67, 16.05], [1.23, 2.77, 16.05], [4.89, 0.8, 16.35], [3.26, 6.7, 16.35], [1.23, 10.63, 16.65], [0.4, 4.73, 16.65], [4.89, 4.11, 17.69], [3.26, 10.01, 17.69], [6.12, 7.9, 17.94], [2.03, 2.0, 17.94], [5.28, 9.73, 18.88], [2.86, 3.83, 18.88], [6.52, 1.72, 19.12], [1.63, 7.62, 19.12], [3.66, 7.0, 20.16], [4.49, 1.1, 20.16], [1.63, 10.93, 20.47], [0.0, 5.03, 20.47], [4.49, 8.96, 20.77], [3.66, 3.06, 20.77], [1.63, 2.44, 21.81], [0.0, 8.34, 21.81], [2.86, 6.23, 22.06], [5.28, 0.33, 22.06], [2.03, 8.05, 22.99], [6.12, 2.15, 22.99], [3.26, 0.04, 23.24], [4.89, 5.94, 23.24], [0.4, 5.32, 24.28], [1.23, 11.22, 24.28], [4.89, 9.25, 24.59], [3.26, 3.35, 24.59], [1.23, 7.28, 24.89], [0.4, 1.38, 24.89], [4.86, 0.74, 25.95], [3.3, 6.62, 25.91], [6.21, 4.58, 26.23], [1.93, 10.5, 26.23], [5.35, 6.44, 27.1], [2.79, 0.53, 27.13], [6.39, 10.37, 27.44], [1.74, 4.44, 27.45], [3.58, 3.96, 28.86], [4.58, 9.79, 28.84], [1.79, 7.86, 28.42], [6.27, 1.86, 28.61], [4.81, 5.78, 29.12], [3.36, 11.61, 29.13], [1.34, 10.81, 30.11], [0.34, 4.83, 29.97], [2.4, 3.89, 30.75], [5.87, 9.54, 30.65], [1.28, 3.29, 53.91], [6.13, 11.03, 52.72], [1.26, 1.19, 51.9], [6.14, 4.14, 50.38], [1.25, 2.27, 49.46], [6.14, 0.4, 48.5], [1.25, 3.35, 47.05], [6.14, 11.13, 46.09], [1.25, 1.2, 45.14], [6.14, 4.15, 43.69], [1.25, 2.28, 42.74], [6.14, 0.4, 41.78], [1.25, 3.35, 40.33], [6.14, 11.13, 39.38], [1.25, 1.2, 38.43], [6.14, 4.15, 36.98], [1.23, 2.28, 36.04], [6.13, 0.39, 35.03], [1.21, 3.45, 33.74], [6.07, 11.02, 32.54], [1.26, 1.34, 31.83], [1.28, 9.19, 53.91], [6.13, 5.13, 52.72], [1.26, 7.09, 51.9], [6.14, 10.04, 50.38], [1.25, 8.17, 49.46], [6.14, 6.3, 48.5], [1.25, 9.25, 47.05], [6.14, 5.22, 46.09], [1.25, 7.1, 45.14], [6.14, 10.05, 43.69], [1.25, 8.18, 42.74], [6.14, 6.3, 41.78], [1.25, 9.25, 40.33], [6.14, 5.22, 39.38], [1.25, 7.1, 38.43], [6.14, 10.05, 36.98], [1.26, 8.19, 36.01], [6.14, 6.34, 35.08], [1.28, 9.29, 33.61], [6.19, 5.36, 32.72], [1.35, 7.14, 31.73], [4.54, 3.29, 53.91], [2.87, 11.03, 52.72], [4.52, 1.19, 51.9], [2.88, 4.14, 50.38], [4.51, 2.27, 49.46], [2.88, 0.4, 48.5], [4.51, 3.35, 47.05], [2.88, 11.13, 46.09], [4.51, 1.2, 45.14], [2.88, 4.15, 43.69], [4.51, 2.28, 42.74], [2.88, 0.4, 41.78], [4.51, 3.35, 40.33], [2.88, 11.13, 39.38], [4.51, 1.2, 38.43], [2.88, 4.15, 36.98], [4.53, 2.28, 36.01], [2.88, 0.43, 35.08], [4.57, 3.38, 33.61], [2.86, 11.27, 32.71], [4.54, 1.25, 31.67], [4.54, 9.19, 53.91], [2.87, 5.13, 52.72], [4.52, 7.09, 51.9], [2.88, 10.04, 50.38], [4.51, 8.17, 49.46], [2.88, 6.3, 48.5], [4.51, 9.25, 47.05], [2.88, 5.22, 46.09], [4.51, 7.1, 45.14], [2.88, 10.05, 43.69], [4.51, 8.18, 42.74], [2.88, 6.3, 41.78], [4.51, 9.25, 40.33], [2.88, 5.22, 39.38], [4.51, 7.1, 38.43], [2.88, 10.05, 36.98], [4.5, 8.2, 36.04], [2.89, 6.31, 35.08], [4.44, 9.34, 33.69], [2.88, 5.15, 32.7], [4.5, 7.14, 31.81]], "largest_force_eV_per_A": 0.036}, "notes_on_the_results": {"warnings": ["The slab of BaAu₂P₄ carries a field, by which its levels are put 0.20 eV lower at the interface than in its middle. The values are less sure for that.", "Alone, the slab of BaAu₂P₄ has states deep in its gap, as a face that isn't fully reconstructed does. Its bare levels, the dipole and the work may therefore be far from a real surface's, and so may the line-up where the crystals hardly bond.", "In r²SCAN's narrower gaps the two crystals' bands overlap, so charge that passes between them may make the offsets too small."]}, "run_times": ["structure search with the learned potential PET-MAD and D3 (168 atoms): 254 s on 16 vCPUs (AMD EPYC).", "r²SCAN+rVV10 potentials and edges of a bulk crystal in our DFT code, 2 runs (6 to 14 atoms): 5 to 11 s each on 16 vCPUs (AMD EPYC).", "HSE06 band edges of a bulk crystal in our DFT code, 2 runs (6 to 14 atoms): 13 to 38 s each on 16 vCPUs (AMD EPYC, Intel Xeon).", "r²SCAN+rVV10 relaxation of a slab in our DFT code, 3 runs (84 to 168 atoms): 158 to 1,973 s each on 16 vCPUs (AMD EPYC, Intel Xeon).", "r²SCAN+rVV10 single point of a slab in our DFT code, 3 runs (84 to 168 atoms): 64 to 693 s each on 16 vCPUs (AMD EPYC, Intel Xeon)."]}